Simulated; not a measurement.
{"formula": "Ag(AsF6)2", "space_group": "P-1", "property": "a calculation that gave no result", "of": {"calculation": "magnetocrystalline anisotropy", "settings": {"functional": "r2SCAN", "self-consistent": false}}, "method": {"name": "magnetocrystalline anisotropy, for the crystal as relaxed in r²SCAN+rVV10", "program": "dft"}, "notes": ["The remaining notes are on the crystal's structure and ground state.", "Without a U, the gap in r²SCAN+rVV10 of a compound with moments on an open d shell can be several times too narrow.", "r²SCAN+rVV10 can choose the wrong magnetic order, or give one to a crystal that really has none."], "caution": "The crystal's structure or ground state is in some doubt; see the notes after the results.", "structure": {"cell": {"a": 4.98, "b": 5.142, "c": 8.286, "alpha": 75.84, "beta": 88.8, "gamma": 67.5}, "sites": [["Ag", "1a", 0, 0, 0], ["As", "2i", 0.2451, 0.5225, 0.7332], ["F", "2i", 0.1174, 0.271, 0.2671], ["F", "2i", 0.1862, 0.2899, 0.6383], ["F", "2i", 0.2154, 0.2889, 0.9359], ["F", "2i", 0.2946, 0.7476, 0.5606], ["F", "2i", 0.3119, 0.7319, 0.8654], ["F", "2i", 0.3842, 0.688, 0.2285]], "relaxed_in": "r²SCAN+rVV10", "starting_structure": "a guess, made by putting other elements into another crystal's structure, and relaxing or resizing it with learned potentials"}, "ground_state": {"method": "r²SCAN+rVV10", "program": "dft", "energy_above_hull_meV_per_atom": 0, "magnetic_order": "ferromagnetic", "kind_of_order_is_decided_in_this_method": false}, "notes_on_the_results": {"notes": ["The anisotropy is not settled, since second variation couldn't be solved, and self-consistent runs alone aren't made for an order of so low a symmetry. The finest k-mesh has 60 points, with a smearing of 0.05 eV.", "The remaining notes are on the crystal's structure and ground state.", "The magnetic order is undecided, since the lowest states are too close to rank with confidence."]}, "run_times": {"this_calculation": ["r²SCAN single point with force-theorem magnetic anisotropy, stopped by an error (15 atoms, 60 k-points, spin-polarised): 31 s on 16 vCPUs (AMD EPYC).", "r²SCAN single point (15 atoms, 60 k-points, spin-polarised): 11 s on 16 vCPUs (AMD EPYC).", "pymatgen, Ewald sums of magnetic dipoles: 1 s on 4 vCPUs (Intel Xeon).", "Together these used 11 vCPU-minutes."]}}